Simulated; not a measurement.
{"property": "local vibrational modes of a defect", "host": "monoclinic HfO₂", "formula": "HfO2", "defect": "Si on a site of Hf paired with W on a site of Hf", "symbol": "Si_Hf–W_Hf", "charge": "0", "space_group_of_the_host": "P2_1/c", "series": ["Local modes of Si on a site of Hf paired with another defect, in monoclinic HfO₂", "Local modes of Si_Hf–W_Hf in monoclinic HfO₂, by charge", "Local modes of Si_Hf–W_Hf(0) across hosts"], "method": "Every value is calculated by DFT, and not measured, in the plane-wave PAW program VASP 6.6.1, and is in the meta-GGA r²SCAN unless it's under another method's name. The cell has 96 sites, on the lattice of r²SCAN in our DFT code, with one mean-value k-point, a cutoff of 500 eV and the PAW files Hf_sv_GW, O_GW_new, Si and W_sv_GW. Each run began with a rough one in PBEsol. The form and spin that it starts from were the lowest at this charge in HSE06, in a search of many sites, shapes and spins in our DFT code, on an earlier build, in which this charge is stable for some Fermi levels. That leaves out states whose carrier spreads into the host's bands. Such a search misses a lower form in about 4% of cases. r²SCAN relaxed that start, and moved the light atom (Si#1) by ±0.02 Å along three axes. The other force constants began as the perfect supercell's in r²SCAN, with guessed springs for new bonds. Those that a local mode needs were then calculated, by further moves along it, until at least 95% of it lay along calculated moves. That analysis is by our own code. To compare methods, the screened hybrid HSE06 and the GGAs PBEsol and RPBE were each set to relax the defect in that cell, and to move it there along the highest of those modes, up to three (only the highest of a degenerate set), allowing for a small change in their shape. All keep that one lattice. Each method's own would change its values. There is no dispersion term, spin–orbit coupling, temperature or zero-point expansion of the lattice.", "lab_check": "For modes of heavier atoms, r²SCAN passed a check against 45 measured lines in semiconductors, with none in an oxide. It found no mode for one. Its harmonic values of the rest were 2.0% off on average and 9% at worst, and its changes between defects in one host were 8% off, with the right sign in 269 of the 270 that were over 3%. HSE06 was about 2% off, and PBEsol and RPBE 3 to 4% too low. Over both H and heavier atoms, 45 isotope shifts were 4.6% off. Most of the measured lines were read in abstracts, reviews and tables, and no mode in a gap of the host's bands was among them.", "known_error": "In 95 defects in oxides, nitrides and other crystals with wide gaps, a cell of about twice this size changed local modes by 0.5% on average and 2.6% at most, but for one that relaxed otherwise. A 2×2×2 k-mesh changed those of about 120 defects by 0.2% on average and 3% at most. Harder PAW files at 950 eV changed 115 defects' modes by 0.5% on average and 7% at most. Moving every atom changed three defects' by at most 0.2%. A mode near a band's edge can count as local in one cell and not in another, and one can be missed if it's weakly localised, above all in a gap, or if it lies mostly on a displaced neighbour. Under 1,000 cm⁻¹ HSE06's values, which come from its forces, are now and then rough. ", "definitions": "A local mode here lies outside the perfect crystal's phonon bands (over 1% above their top, or in a gap and 2.5% clear of them), and has at least 30% of its kinetic energy on the light atoms and their neighbours. The defect's other atoms may have modes of their own, which are given apart, and only where they were calculated and lie over 2% above the bands. The point group is that of the atoms within about 3 Å of the defect, to 0.05 Å. Modes that it makes degenerate are given as one, at their mean, since the cell's shape and its k-points can split them, and can lower the point group too. Wavenumbers are harmonic unless they're called anharmonic, and are for each element's commonest isotope. Whether a mode shows in infrared absorption or Raman scattering isn't calculated. A light atom's force constants and own wavenumbers are with every other atom held, along its three principal axes, and aren't lines of a spectrum. Its quartiles are those of the wavenumbers among which its kinetic energy along that axis is shared once all atoms move. Inside the host's bands these are rough, since they rest mostly on the perfect crystal's force constants, and are no sharp lines. A small v is a vacancy.", "structure_in_r²SCAN": {"shape": "One Si lies 0.55 Å from a 7-fold site of Hf, with 4 O at 1.65 to 1.72 Å. One W lies on a 7-fold site of Hf, with 7 O at 2.03 to 2.36 Å. Those two atoms are 3.66 Å apart.", "point_group": "C1", "atoms_Å": {"Si#1": "0.000 0.000 0.000", "O#2": "1.278 -1.000 0.276", "O#3": "0.582 1.368 -0.740", "O#4": "-1.025 -0.923 -0.986", "O#5": "0.071 0.572 1.619", "W#6": "-2.686 -2.464 -0.316"}, "largest_force_left_eV/Å": 0.01}, "electrons_in_r²SCAN": {"net_spin_μB": 2, "moments_in_the_atoms'_spheres_μB": {"W#6": 1.53}, "least_gap_within_one_spin_at_the_k_point_eV": 2.04, "energies_of_other_net_spins_above_it_unrelaxed_eV": {"0 μB, with every electron paired (opposed spins weren't tried, and may lie lower)": 1.05, "4 μB": 4.7}}, "top_of_the_host's_phonon_bands_in_r²SCAN": "820 cm⁻¹, from the force constants of a perfect cell of 144 sites. Those lack the long-range field of the longest longitudinal optical waves, which may lie higher, or in a gap. Without that field a gap among the optical bands can also close, and a mode in it then isn't listed.", "local_modes": [{"r²SCAN_wavenumber_cm⁻¹": 938, "degeneracy": 1, "lies": "14% above the host's phonon bands", "motion": "It mainly stretches O#2–Si#1.", "shares_of_its_kinetic_energy": {"O#2": 0.74, "Si#1": 0.17, "O#5": 0.04}, "moves_for_a_longest_of_1": {"Si#1": "-0.26 0.22 -0.11", "O#2": "0.74 -0.67 0.01", "O#5": "-0.07 0.12 0.19"}, "changes_of_bonds_with_those_moves": {"Si#1–O#2": 1.34, "Si#1–O#3": -0.11, "Si#1–O#5": 0.25}, "isotopes_in_r²SCAN": [{"change": "³⁰Si in place of ²⁸Si at Si#1", "wavenumber_cm⁻¹": 933, "shift_cm⁻¹": -5.1}, {"change": "¹⁸O in place of ¹⁶O at O#2", "wavenumber_cm⁻¹": 899, "shift_cm⁻¹": -38.6}], "by_method_cm⁻¹": {"r²SCAN": 938, "HSE06": 939, "PBEsol": 897, "RPBE": 906}, "methods'_range_as_%_of_their_mean": 4.6}, {"r²SCAN_wavenumber_cm⁻¹": 859, "degeneracy": 1, "lies": "5% above the host's phonon bands, but so near them that the longest longitudinal optical waves, which the cell lacks, may reach it", "motion": "It mainly stretches O#3–Si#1.", "shares_of_its_kinetic_energy": {"O#3": 0.59, "Si#1": 0.24, "O#5": 0.04}, "moves_for_a_longest_of_1": {"Si#1": "-0.14 -0.44 0.13", "O#2": "0.06 -0.06 -0.02", "O#3": "0.29 0.79 -0.55", "O#4": "0.03 0.05 0.01", "O#5": "-0.05 0.11 0.21"}, "changes_of_bonds_with_those_moves": {"Si#1–O#2": -0.11, "Si#1–O#3": 1.46, "Si#1–O#4": -0.29, "Si#1–O#5": 0.26}, "isotopes_in_r²SCAN": [{"change": "³⁰Si in place of ²⁸Si at Si#1", "wavenumber_cm⁻¹": 852, "shift_cm⁻¹": -6.7}, {"change": "¹⁸O in place of ¹⁶O at O#3", "wavenumber_cm⁻¹": 832, "shift_cm⁻¹": -27.1}], "by_method_cm⁻¹": {"r²SCAN": 859, "HSE06": 866, "PBEsol": 816, "RPBE": 819}, "methods'_range_as_%_of_their_mean": 6.0}], "light_atoms_in_r²SCAN": [{"atom": "Si#1", "neighbours_Å": {"O#2": 1.646, "O#3": 1.661, "O#4": 1.695, "O#5": 1.718}, "principal_axes": [{"axis": "-0.55 0.57 -0.61", "force_constant_eV/Å²": 39.6, "own_wavenumber_cm⁻¹": 620, "quartiles_cm⁻¹": [370, 540, 760]}, {"axis": "-0.45 -0.82 -0.36", "force_constant_eV/Å²": 36.5, "own_wavenumber_cm⁻¹": 596, "quartiles_cm⁻¹": [340, 540, 750]}, {"axis": "0.70 -0.08 -0.71", "force_constant_eV/Å²": 25.7, "own_wavenumber_cm⁻¹": 500, "quartiles_cm⁻¹": [250, 420, 640]}]}], "bonds_by_method_Å": {"mean from Si#1 to O#2, O#3 and O#4": {"r²SCAN": 1.667, "HSE06": 1.663, "PBEsol": 1.689, "RPBE": 1.692}}, "host_crystal": {"primitive_cell_Å": ["5.1136 0.0000 -0.0068", "0.0000 5.1816 0.0000", "-0.8647 0.0000 5.2237"], "supercell_matrices": {"96 sites": [[0, 0, -2], [2, 0, 1], [-1, -2, 0]]}}, "run_times": ["r²SCAN relaxation, force constants and local modes, in VASP, in the small cell (96 atoms): 4,799 s on 32 vCPUs (Intel Xeon).", "HSE06 relaxation and displacements, in VASP, in the small cell (96 atoms): 26,625 s on 32 vCPUs (Intel Xeon).", "PBEsol relaxation and displacements, in VASP, in the small cell (96 atoms): 1,942 s on 32 vCPUs (Intel Xeon).", "RPBE relaxation and displacements, in VASP, in the small cell (96 atoms): 1,397 s on 32 vCPUs (AMD EPYC).", "r²SCAN single point at another spin, in VASP, in the small cell, begun again by direct minimisation as density mixing had failed (96 atoms): 942 s on 16 vCPUs (AMD EPYC).", "r²SCAN single point at another spin, in VASP, in the small cell (96 atoms): 566 s on 32 vCPUs (AMD EPYC)."]}